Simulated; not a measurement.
{"formula": "MgVNi6", "space_group": "P4/mmm", "property": "Bader charges", "method": {"name": "r²SCAN, with Bader's analysis of the density", "program": "our DFT code", "known_error": "In our tests on over 100 crystals, our DFT code's and VASP's mean charges of an element differed by 0.01 e in the median, and by about 0.3 e at most, in perchlorates, where our DFT code's match a calculation with all the electrons."}, "notes": ["Sites are numbered by element in the order of the structure's list, and are given only where an element's atoms differ by 0.05 e or more.", "A Bader charge is not an oxidation state: in a salt it's usually smaller, and in an alloy it also counts how the atoms share the space.", "Our own script averages the atoms' charges, and gives any maximum of the density on a bond between two like atoms of a non-metal or metalloid to those atoms.", "Electrons between the atoms, as in an electride, count as an atom's unless the density has a maximum there."], "caution": "The crystal's structure or ground state is in some doubt; see the notes after the results.", "structure": {"cell": {"a": 3.564, "c": 7.063}, "sites": [["Mg", "1a", 0, 0, 0], ["V", "1b", 0, 0, 0.5], ["Ni", "1c", 0.5, 0.5, 0], ["Ni", "1d", 0.5, 0.5, 0.5], ["Ni", "4i", 0, 0.5, 0.262]], "relaxed_in": "r²SCAN", "starting_structure": "a guess, made by putting other elements into a known structure and scaling its cell"}, "values": {"mean_charges_e": {"Mg": 1.59, "V": 1.17, "Ni": -0.46}, "charges_of_unlike_sites_e": {"Ni1": -0.57, "Ni2": -0.34, "Ni3": -0.46}, "mean_basin_volumes_Å3": {"Mg": 4.8, "V": 9.0, "Ni": 12.7}}, "ground_state": {"method": "r²SCAN", "program": "our DFT code", "energy_above_hull_meV_per_atom": 8, "magnetic_order": "ferrimagnetic"}, "notes_on_the_results": {"notes": ["The remaining notes are on the crystal's structure and ground state.", "DFT often gives a metal weak moments that the real one lacks, so this one's may not be real."]}, "run_times": {"this_property": ["Our DFT code, r²SCAN single point with Bader charges (8 atoms, 968 k-points, spin-polarised): 2.2 min on 4 vCPUs (Intel Xeon)."]}}